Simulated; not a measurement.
{"series": "Local modes of C_O–Mg_Hf(+1) across hosts", "what_changes": "the host", "about": "These values are gathered from the members' own records, and the series may have further members that aren't given here. A pair of members is compared in the methods that have both. The methods disagree on it if two put it in opposite orders, each by more than any stated margin, and it's otherwise too close to tell if one is within that margin. Signs are counted likewise. A percentage is null where the mean size is within the margin. Agreement between methods doesn't show that they're right.", "quantities": [{"quantity": "the harmonic wavenumber of the highest local vibrational mode of the defect's light atoms and their neighbours, in cm⁻¹", "methods_and_checks": ["Plane-wave PAW DFT in VASP, by finite displacements, in cells of 64 to 224 sites. Each method relaxes the defect itself, on one fixed lattice. A mode counts as local only outside the host's phonon bands, so a defect with none may still vibrate faster than one whose mode lies in a gap between them. Another method's value is for the mode that is highest in r²SCAN, though it may not be that method's own highest. It's r²SCAN's value times their ratio, which may be from a smaller cell or fewer k-points. A small v is a vacancy. For modes of heavier atoms, r²SCAN passed a check against 45 measured lines in semiconductors, with none in an oxide. It found no mode for one. Its harmonic values of the rest were 2.0% off on average and 9% at worst, and its changes between defects in one host were 8% off, with the right sign in 269 of the 270 that were over 3%. HSE06 was about 2% off, and PBEsol and RPBE 3 to 4% too low."], "members": [{"member": "monoclinic HfO₂", "note": "In r²SCAN it lies 23% above the host's phonon bands. The light atom with the largest share is C (63%), which is nearest to O at 1.42 Å and O at 1.44 Å.", "r²SCAN": 1008.0, "HSE06": 1065.0, "PBEsol": 1000.0, "RPBE": 999.0}, {"member": "polar orthorhombic HfO₂", "note": "In r²SCAN it lies 37% above the host's phonon bands. The light atom with the largest share is C (69%), which is nearest to O at 1.39 Å and O at 1.42 Å.", "r²SCAN": 1079.0, "HSE06": 1133.0, "PBEsol": 1081.0, "RPBE": 1065.0}], "agreement": {"margin": 10.0, "all methods": {"on_each_member's_sign": {"agree": 2, "disagree": 0}, "on_each_pair's_order": {"agree": 1, "disagree": 0}}, "HSE06 against r²SCAN": {"on_each_member's_sign": {"agree": 2, "disagree": 0}, "on_each_pair's_order": {"agree": 1, "disagree": 0}, "mean_difference": 55.5, "mean_absolute_difference_as_percent_of_the_mean_size": 5.3, "mean_absolute_difference_in_changes_between_members_as_percent_of_their_mean_size": 4.2}, "PBEsol against r²SCAN": {"on_each_member's_sign": {"agree": 2, "disagree": 0}, "on_each_pair's_order": {"agree": 1, "disagree": 0}, "mean_difference": -3.0, "mean_absolute_difference_as_percent_of_the_mean_size": 0.5, "mean_absolute_difference_in_changes_between_members_as_percent_of_their_mean_size": 14.1}, "RPBE against r²SCAN": {"on_each_member's_sign": {"agree": 2, "disagree": 0}, "on_each_pair's_order": {"agree": 1, "disagree": 0}, "mean_difference": -11.5, "mean_absolute_difference_as_percent_of_the_mean_size": 1.1, "mean_absolute_difference_in_changes_between_members_as_percent_of_their_mean_size": 7.0}}}]}